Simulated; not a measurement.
{"material": "amorphous Ge₃₈S₅₃.₃Te₈.₇", "family": "chalcogenide glasses", "design": {"Ge": 38, "As": 0, "Sb": 0, "Si": 0, "Ga": 0, "chalcogens": {"S": 86, "Te": 14}}, "nominal_atomic_percent": {"Ge": 38, "S": 53.32, "Te": 8.68}, "method": "One small cell of this glass, which a learned potential quenched from the melt. r²SCAN-D3 in the DFT code relaxed the atoms without spin, in a cell whose volume the potential had set, and HSE06 was run on the result. A gap lies between a cell's highest filled and lowest empty levels at Γ. The gap without tail states leaves about four orbitals per hundred atoms out of each band. The formation energy is from the elements' crystals, with no correction. The quench is many orders of magnitude faster than any real melt's, and the glass has no hydrogen or pores, so a deposited film may be denser or lighter. This composition may crystallise or unmix when it is really melted. In tests r²SCAN-D3 lowered the potential's resting cells by 20 to 75 meV/atom, so the potential's structures are approximate.", "check_against_measurements": "None of these values has been checked against measurements.", "atoms_in_the_cell": {"Ge": 30, "S": 42, "Te": 7}, "shows_crystalline_order": false, "formation_energy_ev_per_atom": -0.209, "r2scan_gap_ev": 1.239, "r2scan_gap_without_tail_states_ev": 1.733, "hse06_gap_ev": 1.718, "hse06_gap_without_tail_states_ev": 2.229, "relaxation": {"converged": true, "steps": 15, "energy_change_ev": -2.884, "largest_force_left_ev_per_angstrom": 0.039}, "structure_from_the_learned_potential": {"cubic_cell_side_angstrom": 13.027, "positions_angstrom": {"Ge": [[4.552, 2.219, 2.301], [7.397, 5.081, 3.838], [10.109, 4.918, 11.161], [5.785, 2.256, 12.39], [10.717, 1.181, 7.889], [12.783, 4.112, 7.807], [10.719, 5.438, 1.813], [1.409, 9.051, 3.149], [4.61, 7.406, 1.832], [7.777, 8.602, 3.989], [4.071, 7.365, 11.335], [2.066, 5.91, 5.284], [10.992, 3.736, 4.918], [4.748, 10.192, 3.317], [9.609, 9.684, 9.885], [2.547, 9.646, 8.807], [10.333, 8.895, 2.092], [3.905, 3.927, 9.853], [12.773, 8.562, 5.909], [5.946, 2.258, 5.003], [9.412, 2.506, 0.015], [11.213, 1.97, 1.789], [10.512, 12.681, 4.354], [12.739, 11.11, 10.48], [3.95, 12.43, 5.834], [2.146, 1.53, 8.024], [7.649, 7.254, 10.621], [12.904, 11.067, 1.244], [2.652, 1.123, 11.331], [12.344, 7.71, 9.726]], "S": [[10.467, 2.722, 11.062], [11.683, 7.352, 1.179], [1.989, 0.42, 6.105], [4.345, 0.54, 12.681], [10.599, 10.809, 0.996], [10.48, 3.623, 7.131], [9.243, 8.422, 11.678], [4.094, 3.304, 4.347], [8.557, 5.446, 9.668], [9.893, 2.172, 3.715], [10.579, 11.656, 10.151], [6.125, 6.88, 12.204], [5.427, 3.844, 0.85], [6.959, 6.956, 5.179], [3.285, 3.432, 7.743], [3.62, 8.336, 4.023], [12.351, 3.944, 1.62], [6.675, 10.511, 4.401], [0.366, 7.051, 4.146], [5.666, 0.667, 6.554], [6.574, 1.336, 3.098], [12.159, 5.751, 10.834], [8.21, 8.144, 1.846], [10.668, 8.365, 8.417], [7.667, 1.108, 12.722], [3.591, 9.53, 10.821], [3.633, 12.09, 3.617], [4.961, 9.657, 1.204], [12.887, 9.081, 11.422], [7.625, 10.217, 9.013], [11.797, 0.188, 6.175], [2.359, 3.361, 11.347], [0.791, 11.081, 8.528], [7.406, 3.724, 5.756], [5.914, 3.069, 10.313], [10.029, 5.629, 4.0], [0.048, 1.93, 8.814], [4.094, 6.133, 9.465], [9.02, 4.967, 0.281], [0.908, 10.312, 5.04], [6.78, 8.324, 8.829], [3.372, 0.282, 9.404]], "Te": [[10.216, 9.412, 4.707], [0.559, 3.527, 5.175], [12.884, 0.147, 2.976], [4.417, 10.227, 7.116], [2.472, 6.893, 0.278], [0.39, 13.016, 12.182], [1.364, 7.334, 8.011]]}}, "structure_relaxed_by_dft": {"cubic_cell_side_angstrom": 13.027, "positions_angstrom": {"Ge": [[4.156, 2.595, 1.834], [7.28, 5.327, 3.929], [9.964, 5.053, 11.443], [5.867, 1.811, 12.162], [10.549, 1.38, 7.885], [12.87, 4.06, 7.82], [10.929, 5.695, 1.806], [1.87, 8.77, 3.132], [5.036, 7.506, 1.942], [7.998, 8.86, 4.229], [4.042, 7.16, 11.42], [2.642, 5.439, 5.258], [11.105, 3.887, 4.888], [4.909, 10.278, 3.416], [9.658, 9.819, 9.654], [2.449, 9.443, 8.69], [10.434, 9.149, 2.187], [3.89, 3.62, 9.976], [12.849, 7.556, 5.451], [5.614, 2.565, 4.794], [8.788, 2.547, 0.276], [11.029, 2.026, 1.694], [10.539, 12.888, 4.188], [12.763, 11.001, 10.406], [3.733, 12.481, 5.836], [1.903, 1.31, 8.153], [7.613, 7.518, 10.636], [0.058, 11.209, 1.384], [2.611, 0.903, 11.52], [12.307, 7.641, 9.775]], "S": [[10.116, 2.874, 11.366], [11.99, 7.659, 1.515], [1.694, 0.281, 6.202], [4.29, 0.252, 12.795], [10.75, 11.024, 1.056], [10.5, 3.813, 7.045], [9.216, 8.755, 11.552], [4.202, 4.189, 3.881], [8.292, 5.488, 10.046], [9.949, 2.283, 3.821], [10.671, 11.742, 10.078], [6.095, 7.526, 12.241], [5.606, 3.688, 0.239], [7.184, 7.15, 5.368], [2.921, 3.307, 7.941], [4.032, 8.303, 4.126], [12.302, 3.994, 1.536], [6.792, 10.746, 4.522], [1.28, 6.472, 3.648], [5.256, 1.007, 6.407], [6.032, 1.576, 2.902], [12.046, 5.664, 10.8], [8.319, 8.402, 2.046], [10.765, 8.385, 8.346], [7.706, 0.646, 12.473], [3.596, 9.275, 10.614], [3.496, 11.994, 3.671], [5.045, 9.813, 1.305], [12.824, 9.042, 11.451], [7.693, 10.312, 8.739], [11.258, 12.936, 6.352], [2.333, 3.131, 11.516], [0.686, 10.873, 8.443], [7.123, 3.842, 5.773], [5.72, 2.356, 9.993], [10.19, 5.75, 3.978], [12.88, 1.86, 8.917], [4.402, 5.78, 9.664], [9.176, 5.742, 0.413], [0.769, 9.569, 5.092], [7.04, 8.358, 8.624], [3.083, 0.036, 9.54]], "Te": [[10.457, 9.559, 4.787], [0.613, 3.402, 5.226], [13.022, 0.492, 2.844], [4.405, 10.374, 7.231], [2.748, 6.535, 0.5], [0.205, 12.954, 12.16], [1.341, 7.062, 8.251]]}}, "run_times": ["a learned potential's quench at 0.5 K/ps in LAMMPS, 4 melts to a run, 4 runs (399 to 401 atoms): 5,329 to 8,900 s each on 4 vCPUs (AMD EPYC, Intel Xeon).", "a learned potential's quench of 6 small cells in LAMMPS (79 atoms): 324 s on 4 vCPUs (AMD EPYC).", "r²SCAN-D3 relaxation, 6 runs (79 to 82 atoms): 96 to 265 s each on 16 vCPUs (AMD EPYC, Intel Xeon).", "r²SCAN-D3 single point, 6 runs (79 to 82 atoms): 7 to 12 s each on 16 vCPUs (AMD EPYC).", "HSE06 single point, 6 runs (79 to 82 atoms): 16 to 31 s each on 16 vCPUs (AMD EPYC)."]}